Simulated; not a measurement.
{"formula": "Ca2YVO6", "space_group": "P2_1/c", "property": "elastic stiffness", "method": {"name": "r²SCAN, from the stresses under strains of about 1% with the atoms relaxed, at 0 K", "program": "dft", "known_error": "In our tests of r²SCAN on semiconductors and insulators without moments, the bulk modulus was typically 6% from the measured one (167 crystals), and the shear modulus 4%, mostly too high (57)."}, "notes": ["The constants are the independent ones, in Voigt's notation, with x along a and y in the plane of a and b.", "The first three moduli are a polycrystal's, as Hill's means of Reuss's and Voigt's bounds, and they give the sound speeds and the Debye temperature. The hydrostatic bulk modulus is a single crystal's, in the limit of zero pressure. The minimum conductivity is Cahill's estimate of what vibrations alone would carry in the same solid fully disordered, at high temperature, and isn't the crystal's.", "An elastically stable crystal can still have unstable vibrations.", "The remaining notes are on the crystal's structure and ground state.", "In our tests on thirteen oxides of pentavalent V, the gap in r²SCAN was from 13% narrower than the measured one to 30% wider, and more often wider."], "values": {"bulk_modulus_GPa": 157, "shear_modulus_GPa": 79.1, "young_modulus_GPa": 203, "poisson_ratio": 0.28, "elastically_stable": true, "elastic_constants_GPa": {"C11": 247, "C12": 129, "C13": 90.5, "C22": 277, "C23": 87.8, "C33": 282, "C44": 85.1, "C55": 67.9, "C66": 88.7, "C15": -1.8, "C25": 19.7, "C35": -21.5, "C46": 11.8}, "density_g_per_cm3": 4.28, "hydrostatic_bulk_modulus_GPa": 157, "bulk_modulus_bounds_GPa": [157, 158], "shear_modulus_bounds_GPa": [76.6, 81.6], "universal_anisotropy_index": 0.33, "bulk_over_shear_modulus": 1.99, "young_moduli_along_x_y_z_GPa": [177, 195, 231], "linear_compressibilities_along_x_y_z_per_TPa": [2.28, 1.81, 2.27], "longitudinal_sound_speed_km_per_s": 7.84, "transverse_sound_speed_km_per_s": 4.3, "mean_sound_speed_km_per_s": 4.79, "debye_temperature_K": 619, "minimum_lattice_thermal_conductivity_W_per_m_K": 1.7}, "structure": {"cell": {"a": 5.474, "b": 5.692, "c": 9.544, "beta": 124.45}, "sites": [["Ca", "4e", 0.264, 0.0557, 0.7481], ["Y", "2a", 0, 0, 0], ["V", "2d", 0.5, 0, 0.5], ["O", "4e", 0.1702, 0.0392, 0.2732], ["O", "4e", 0.2727, 0.6815, 0.05], ["O", "4e", 0.3837, 0.2238, 0.0601]], "relaxed_in": "r²SCAN", "starting_structure": "a guess, made by putting other elements into a known structure and scaling its cell"}, "ground_state": {"method": "r²SCAN", "program": "dft", "energy_above_hull_meV_per_atom": 111, "magnetic_order": "none"}, "run_times": {"this_property": ["r²SCAN relaxation in a fixed cell for the elastic constants, 9 runs (20 atoms, 72 k-points): from 7 s (1 step) to 19 s (5 steps) on 16 vCPUs (AMD EPYC), summing to 2.2 min."]}}